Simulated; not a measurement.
{"series": "Pairs of Y on a site of Hf with a defect on a site of O in monoclinic HfO2, at the charge +3", "what_changes": "the partner", "about": "These values are gathered from the members' own records, and the series may have further members that aren't given here. A pair of members is compared in the methods that have both. The methods disagree on it if two put it in opposite orders, each by more than any stated margin, and it's otherwise too close to tell if one is within that margin. Signs are counted likewise. A percentage is null where the mean size is within the margin. Agreement between methods doesn't show that they're right.", "quantities": [{"quantity": "the relaxation volume with the Fermi level tied to the conduction band's edge, in Å³", "methods_and_checks": ["Plane-wave PAW DFT, from supercells' stresses, with each method on its own lattice. Against measurements, and as a share of their mean size, HSE06 missed the volumes of 12 dopants in Si, Ge, GaAs and diamond by 20% on average, the pressure shifts of 16 levels in Si, Ge, GaAs and InP by 19%, and the traceless dipoles of 6 defects in Si and diamond by 26%, with every clear sign right. Most of those levels' shifts are largely the band's own. No other host was checked, and so no oxide or nitride."], "members": [{"member": "C on a site of O", "HSE06": 8.5, "DD-r²SCAN": 9.4, "r²SCAN": 9.3}, {"member": "N on a site of O", "HSE06": 13.4, "DD-r²SCAN": 17.4, "r²SCAN": 16.8}, {"member": "S on a site of O", "HSE06": 17.6, "DD-r²SCAN": 21.5, "r²SCAN": 20.9}], "agreement": {"margin": 0.7, "all methods": {"on_each_member's_sign": {"agree": 3, "disagree": 0}, "on_each_pair's_order": {"agree": 3, "disagree": 0}}, "DD-r²SCAN against HSE06": {"on_each_member's_sign": {"agree": 3, "disagree": 0}, "on_each_pair's_order": {"agree": 3, "disagree": 0}, "mean_difference": 2.93, "mean_absolute_difference_as_percent_of_the_mean_size": 22.3, "mean_absolute_difference_in_changes_between_members_as_percent_of_their_mean_size": 34.1}, "r²SCAN against HSE06": {"on_each_member's_sign": {"agree": 3, "disagree": 0}, "on_each_pair's_order": {"agree": 3, "disagree": 0}, "mean_difference": 2.5, "mean_absolute_difference_as_percent_of_the_mean_size": 19.0, "mean_absolute_difference_in_changes_between_members_as_percent_of_their_mean_size": 28.6}}}]}